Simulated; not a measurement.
{"property": "how strain changes a point defect's energies", "host": "α-Al2O3", "formula": "Al2O3", "defect": "Si on a site of Al paired with a vacancy of Al", "symbol": "Si_Al–v_Al", "method": "Plane-wave PAW DFT, in a supercell of 190 sites with one k-point away from Γ, Gaussian smearing of 0.01 eV and no symmetry, at 0 K and without vibrations, dispersion or spin–orbit coupling. Each charge starts from its own lowest site, structure and spin, which a search of many sites, rebonded shapes and random moves had found in r²SCAN and HSE06, without strain and with an older build. HSE06 relaxed the atoms to 0.005 eV/Å without strain, and to 0.01 at each strain of the series. DD-r²SCAN and r²SCAN each moved the atoms again, without strain. Each method has its own lattice and elastic constants, and its cutoff's middle is 510 eV in HSE06, 570 eV in DD-r²SCAN and 570 eV in r²SCAN. DD-r²SCAN is a dielectric-dependent global hybrid on r²SCAN, whose 32.2% of exact exchange is the inverse of r²SCAN's optical permittivity. G₀W₀ gives only the slope of the host's gap, on r²SCAN's orbitals and lattice and among 4×4×4 k-points. Each relaxed cell was searched for lower electronic states, with an open shell's net spin held. A strained one starts from the unstrained structure and magnetic order, so another form may come lower under strain. Dipoles come from the stress less the perfect supercell's, averaged over the defect's own symmetry. Charged formation energies have Kumagai and Oba's correction, with r²SCAN's static permittivity and its slope in the strain. Their dipoles take the band edge's own slope, in place of the program's estimated offset.", "known_error": "Against measurements, and as a share of their mean size, HSE06 missed the volumes of 12 dopants in Si, Ge, GaAs and diamond by 20% on average, the pressure shifts of 16 levels in Si, Ge, GaAs and InP by 19%, and the traceless dipoles of 6 defects in Si and diamond by 26%, with every clear sign right. Most of those levels' shifts are largely the band's own. No other host was checked, and so no oxide or nitride.", "definitions": "Strain and stress are positive in tension. The conventional cell's a lies along x and its b in the plane of x and y, and tensors are listed as xx, yy, zz, yz, xz and xy. The elastic dipole is minus the formation energy's slope in the strain, with the atoms' chemical potentials fixed. The relaxation volume is that energy's slope in the pressure, where 1 Å³ is 6.24 meV/GPa. It's the crystal's change of volume at a fixed number of sites. An atom's listed neighbours are only its nearest, and may leave out bonds that are over about a tenth longer. So these volumes and the series leave out the new site that a vacancy's atom may take elsewhere, which its formation volume and enthalpy would include. A charged defect's values depend on where its electrons go, and have the Fermi level tied to the valence band's top unless they name the conduction band. Where a strain splits either edge, dipoles and slopes take its mean, while the series takes the highest valence state and the lowest conduction one. Under biaxial strain the crystal is a film on the named plane with a free face, and under uniaxial stress a bar along the named direction with free sides, both by linear elasticity. Slopes are for the printed orientation under each equivalent plane or direction. The series takes at each sign the one that lowers the energy most, as if the defect could turn. Each charge is oriented and turned by itself, so the difference of two charges' printed slopes needn't be a level's. The values hold only for the printed form and its copies under the host's symmetry. Any form on an unlike site or along an unlike bond wasn't strained, though it can lie close in energy and have slopes of the other sign.", "notes": ["By the search it can also take the charge -4, +1, +2 and +3, at which it wasn't strained.", "All the methods share a supercell and k-point that needn't have the host's symmetry. Where an unpaired electron has nearly equal orbitals to choose from, that can pick one or turn the dipole."], "host_crystal": {"space_group": "R-3c", "a_b_c_Å": {"HSE06": [4.753, 4.753, 12.98], "DD-r²SCAN": [4.719, 4.719, 12.89], "r²SCAN": [4.759, 4.759, 12.996]}, "volume_per_atom_Å3": {"HSE06": 8.46, "DD-r²SCAN": 8.29, "r²SCAN": 8.5}, "bulk_modulus_GPa": {"HSE06": 258, "DD-r²SCAN": 277, "r²SCAN": 255}, "elastic_constants_in_HSE06_GPa": {"C11": 500, "C12": 166, "C13": 121, "C14": 21, "C24": -21, "C33": 503, "C44": 150, "C56": 21, "C66": 167}, "band_gap_eV": {"HSE06": 8.17, "DD-r²SCAN": 10.51, "r²SCAN": 7.15}, "gap_under_pressure_meV_per_GPa": {"HSE06": 51.3, "DD-r²SCAN": 50.2, "r²SCAN": 49.6, "G₀W₀": 56.8}, "dipole_to_add_per_unit_charge_for_the_conduction_band_in_HSE06_eV": [17.6, 17.6, 5.3, 0.0, 0.0, 0.0]}, "states": [{"charge": 0, "net_spin_μB": 2, "structure_in_HSE06": {"point_group_within_0.04_Å": "1", "in_words": "One Si has 6 O at 1.75 to 1.87 Å, and lies 0.20 Å from a site of Al, which in the perfect crystal has 6 neighbours at a mean 1.91 Å. A site of Al, which in the perfect crystal has 6 neighbours at a mean 1.91 Å, is empty, with 6 O at 1.96 to 2.09 Å from its middle. The largest moments, in μB, are 0.73 on O and 0.73 on O.", "nearest_atoms_Å": ["Si 0.00 0.00 -1.22", "O 0.73 1.26 -0.26", "O -1.47 -0.01 -0.26", "O 0.73 -1.28 -0.24", "O 1.56 0.09 -2.24", "O -0.87 1.31 -2.25", "O -0.70 -1.41 -2.24", "O -0.75 1.57 2.11", "O -1.03 -1.55 2.08", "O 1.85 -0.11 2.08"]}, "Bader_charges_and_volumes_in_HSE06": "Si +3.31 e and 2.7 Å³; the perfect host's Al +2.59 e and 3.1 Å³; the perfect host's O -1.72 e and 12.0 Å³", "elastic_dipole_eV": {"HSE06": [-4.1, -1.9, 4.9, 0.4, 0.3, -0.5], "DD-r²SCAN": [-3.9, -2.1, 4.4, 0.5, 0.6, -0.8], "r²SCAN": [-4.9, -4.9, 3.8, 0.0, 0.0, 0.0]}, "relaxation_volume_Å3": {"HSE06": -0.1, "DD-r²SCAN": -0.2, "r²SCAN": -1.1}, "slopes_of_the_formation_energy": {"meV_per_%_of_biaxial_strain": {"(0 0 1)": {"HSE06": 83, "DD-r²SCAN": 82, "r²SCAN": 115}}, "meV_per_%_of_strain_under_uniaxial_stress": {"[1 0 0]": {"HSE06": 44, "DD-r²SCAN": 42, "r²SCAN": 41}, "[0 1 0]": {"HSE06": 15, "DD-r²SCAN": 13, "r²SCAN": 41}, "[1 1 0]": {"HSE06": 28, "DD-r²SCAN": 33, "r²SCAN": 41}}}}, {"charge": -1, "net_spin_μB": 1, "structure_in_HSE06": {"point_group_within_0.04_Å": "1", "in_words": "One Si has 6 O at 1.75 to 1.88 Å, and lies 0.21 Å from a site of Al, which in the perfect crystal has 6 neighbours at a mean 1.91 Å. One Al lies between the sites, with 6 O at 1.91 to 1.92 Å. A site of Al, which in the perfect crystal has 6 neighbours at a mean 1.91 Å, is empty, with 3 O at 1.89 to 1.91 Å and 3 O at 2.09 to 2.17 Å from its middle. A site of Al, which in the perfect crystal has 6 neighbours at a mean 1.91 Å, is empty, with 3 O at 1.90 to 1.91 Å and 3 O at 2.08 Å from its middle. The largest moments, in μB, are 0.74 on O.", "nearest_atoms_Å": ["Si -0.01 0.00 3.27", "Al 0.00 0.00 -1.09", "O -1.47 0.00 2.30", "O 0.73 1.27 2.31", "O 0.73 -1.27 2.31", "O -0.87 -1.31 4.28", "O -0.70 1.41 4.29", "O 1.57 -0.10 4.29", "O 0.74 1.47 -2.08", "O -1.64 -0.11 -2.06", "O 1.65 0.12 -0.11", "O -0.72 -1.48 -0.12", "O -0.91 1.37 -0.12", "O 0.94 -1.37 -2.06", "O -0.74 -1.32 -4.45", "O -0.74 1.31 -4.46", "O 1.59 -0.03 -4.48"]}, "Bader_charges_and_volumes_in_HSE06": "Si +3.31 e and 2.6 Å³; Al +2.59 e and 3.2 Å³", "elastic_dipole_eV": {"HSE06": [-1.6, 0.5, 0.8, -1.0, 2.0, -0.2], "DD-r²SCAN": [-1.6, 0.3, 0.5, -1.4, 1.9, -0.3], "r²SCAN": [-2.8, -0.8, 0.0, -0.1, 1.0, 0.4]}, "relaxation_volume_Å3": {"HSE06": 0.0, "DD-r²SCAN": -0.2, "r²SCAN": -0.7}, "relaxation_volume_with_the_Fermi_level_at_the_conduction_band_Å3": {"HSE06": -8.3, "DD-r²SCAN": -8.2, "r²SCAN": -8.7}, "slopes_of_the_formation_energy": {"meV_per_%_of_biaxial_strain": {"(0 0 1)": {"HSE06": 14, "DD-r²SCAN": 16, "r²SCAN": 36}}, "meV_per_%_of_strain_under_uniaxial_stress": {"[1 0 0]": {"HSE06": 17, "DD-r²SCAN": 15, "r²SCAN": 25}, "[0 1 0]": {"HSE06": -7, "DD-r²SCAN": -6, "r²SCAN": 9}, "[1 1 0]": {"HSE06": 5, "DD-r²SCAN": 7, "r²SCAN": 4}}}}, {"charge": -2, "net_spin_μB": 0, "structure_in_HSE06": {"point_group_within_0.1_Å": "3", "in_words": "One Si has 6 O at 1.75 to 1.87 Å, and lies 0.21 Å from a site of Al, which in the perfect crystal has 6 neighbours at a mean 1.91 Å. One Al lies between the sites, with 6 O at 1.91 to 1.92 Å. A site of Al, which in the perfect crystal has 6 neighbours at a mean 1.91 Å, is empty, with 3 O at 1.91 Å and 3 O at 2.11 Å from its middle. A site of Al, which in the perfect crystal has 6 neighbours at a mean 1.91 Å, is empty, with 3 O at 1.90 Å and 3 O at 2.08 Å from its middle.", "nearest_atoms_Å": ["Si 0.00 0.00 3.27", "Al 0.00 0.00 -1.09", "O -1.47 0.00 2.31", "O 0.73 1.27 2.31", "O 0.73 -1.27 2.31", "O -0.87 -1.31 4.28", "O 1.57 -0.10 4.28", "O -0.70 1.41 4.28", "O 1.65 0.11 -0.12", "O 0.93 -1.37 -2.05", "O -0.72 -1.48 -0.12", "O -0.92 1.37 -0.12", "O 0.72 1.49 -2.05", "O -1.65 -0.12 -2.05", "O -0.76 -1.34 -4.45", "O 1.54 0.01 -4.45", "O -0.78 1.33 -4.45"]}, "Bader_charges_and_volumes_in_HSE06": "Si +3.31 e and 2.6 Å³; Al +2.58 e and 3.2 Å³", "elastic_dipole_eV": {"HSE06": [3.4, 3.4, -2.9, 0.0, 0.0, 0.0], "DD-r²SCAN": [3.2, 3.2, -3.5, 0.0, 0.0, 0.0], "r²SCAN": [3.1, 3.1, -3.8, 0.0, 0.0, 0.0]}, "relaxation_volume_Å3": {"HSE06": 0.7, "DD-r²SCAN": 0.5, "r²SCAN": 0.4}, "relaxation_volume_with_the_Fermi_level_at_the_conduction_band_Å3": {"HSE06": -15.7, "DD-r²SCAN": -15.6, "r²SCAN": -15.5}, "slopes_of_the_formation_energy": {"meV_per_%_of_biaxial_strain": {"(0 0 1)": {"HSE06": -81, "DD-r²SCAN": -81, "r²SCAN": -80}}, "meV_per_%_of_strain_under_uniaxial_stress": {"[1 0 0], [0 1 0], [1 1 0]": {"HSE06": -29, "DD-r²SCAN": -29, "r²SCAN": -28}}}}], "levels": [{"transition": "(0/-1)", "above_the_valence_band_eV": {"HSE06": 1.33, "DD-r²SCAN": 2.41, "r²SCAN": 0.7}, "growth_of_its_distance_from_the_valence_band_meV_per_GPa": {"HSE06": 0, "DD-r²SCAN": 0, "r²SCAN": 3}, "growth_of_its_distance_from_the_conduction_band_meV_per_GPa": {"HSE06": 51, "DD-r²SCAN": 50, "r²SCAN": 47}}, {"transition": "(-1/-2)", "above_the_valence_band_eV": {"HSE06": 1.58, "DD-r²SCAN": 2.67, "r²SCAN": 0.94}, "growth_of_its_distance_from_the_valence_band_meV_per_GPa": {"HSE06": 5, "DD-r²SCAN": 4, "r²SCAN": 7}, "growth_of_its_distance_from_the_conduction_band_meV_per_GPa": {"HSE06": 47, "DD-r²SCAN": 46, "r²SCAN": 43}}], "agreement_of_the_methods": "Each of the defect's volumes and slopes has 3 methods. Of the 16 that aren't close to zero, they differ on the sign of 1 (the uniaxial slope for the charge -1 on [0 1 0]), and their range is a median 30% of the largest size. They agree on the order of the charges' volumes.", "series_in_HSE06": {"hydrostatic_pressure": {"volume_change_%": [-1.5, 0.0, 1.5], "pressure_GPa": [3.99, 0.0, -3.74], "band_gap_eV": [8.369, 8.17, 7.973], "charge_0": {"change_in_formation_energy_meV": [-10, 0, -5], "mean_distance_from_Si_to_its_6_nearest_O_Å": [1.806, 1.814, 1.822], "mean_distance_from_an_empty_site_of_Al_to_its_neighbours_Å": [2.028, 2.048, 2.069]}, "charge_-1": {"change_in_formation_energy_meV": [-10, 0, -6], "mean_distance_from_Si_to_its_6_nearest_O_Å": [1.804, 1.812, 1.82], "mean_distance_from_an_empty_site_of_Al_to_its_neighbours_less_any_that_has_left_its_site_Å": [1.985, 2.0, 2.015]}, "charge_-2": {"change_in_formation_energy_meV": [4, 0, -21], "mean_distance_from_Si_to_its_6_nearest_O_Å": [1.803, 1.811, 1.819], "mean_distance_from_an_empty_site_of_Al_to_its_neighbours_less_any_that_has_left_its_site_Å": [1.985, 1.999, 2.014]}, "(0/-1)_above_the_valence_band_eV": [1.327, 1.328, 1.326], "(-1/-2)_above_the_valence_band_eV": [1.597, 1.582, 1.567]}, "biaxial_strain_on_(0 0 1)": {"strain_%": [-2.0, -1.0, 0.0, 1.0, 2.0], "stress_GPa": [-13.01, -6.29, 0.0, 5.88, 11.37], "volume_change_per_unit_strain": 1.52, "band_gap_eV": [8.594, 8.408, 8.17, 7.843, 7.519], "rise_of_the_valence_top_beyond_its_mean_slope_meV": [222, 88, 0, -2, -6], "charge_0": {"change_in_formation_energy_meV": [-255, -104, 0, 63, 90], "mean_distance_from_Si_to_its_6_nearest_O_Å": [1.793, 1.803, 1.814, 1.825, 1.836], "mean_distance_from_an_empty_site_of_Al_to_its_neighbours_Å": [2.008, 2.029, 2.048, 2.067, 2.085]}, "charge_-1": {"change_in_formation_energy_meV": [-322, -119, 0, 2, -24], "mean_distance_from_Si_to_its_6_nearest_O_Å": [1.792, 1.802, 1.812, 1.823, 1.833], "mean_distance_from_an_empty_site_of_Al_to_its_neighbours_less_any_that_has_left_its_site_Å": [1.977, 1.988, 2.0, 2.012, 2.024]}, "charge_-2": {"change_in_formation_energy_meV": [-348, -112, 0, -88, -194], "mean_distance_from_Si_to_its_6_nearest_O_Å": [1.791, 1.801, 1.811, 1.822, 1.832], "mean_distance_from_an_empty_site_of_Al_to_its_neighbours_less_any_that_has_left_its_site_Å": [1.978, 1.989, 1.999, 2.011, 2.023]}, "(0/-1)_above_the_valence_band_eV": [1.261, 1.312, 1.328, 1.266, 1.213], "(-1/-2)_above_the_valence_band_eV": [1.555, 1.589, 1.582, 1.493, 1.413]}, "uniaxial_stress_along_[1 0 0]_unless_another_is_named": {"strain_%": [-1.0, 0.0, 1.0], "stress_GPa": [-4.3, 0.0, 4.23], "volume_change_per_unit_strain": 0.53, "band_gap_eV": [8.242, 8.17, 8.053], "rise_of_the_valence_top_beyond_its_mean_slope_meV": [40, 0, 0], "charge_0": {"direction": ["[1 0 0]", null, "[0 1 0]"], "change_in_formation_energy_meV": [-52, 0, 6], "mean_distance_from_Si_to_its_6_nearest_O_Å": [1.81, 1.814, 1.818], "mean_distance_from_an_empty_site_of_Al_to_its_neighbours_Å": [2.043, 2.048, 2.055]}, "charge_-1": {"direction": ["[1 0 0]", null, "[0 1 0]"], "change_in_formation_energy_meV": [-63, 0, -11], "mean_distance_from_Si_to_its_6_nearest_O_Å": [1.809, 1.812, 1.816], "mean_distance_from_an_empty_site_of_Al_to_its_neighbours_less_any_that_has_left_its_site_Å": [1.995, 2.0, 2.005]}, "charge_-2": {"change_in_formation_energy_meV": [-57, 0, -32], "mean_distance_from_Si_to_its_6_nearest_O_Å": [1.808, 1.811, 1.815], "mean_distance_from_an_empty_site_of_Al_to_its_neighbours_less_any_that_has_left_its_site_Å": [1.995, 1.999, 2.004]}, "(0/-1)_above_the_valence_band_eV": [1.316, 1.328, 1.31], "(-1/-2)_above_the_valence_band_eV": [1.587, 1.582, 1.561]}}, "run_times": ["HSE06 relaxation and search for lower states of the perfect supercell, in the DFT code (190 atoms): 35 s on one H200.", "HSE06 relaxation and search for lower states, in the DFT code, 3 runs (189 atoms): 25 to 32 s each on one H100.", "HSE06 relaxations and searches for lower states under strain of the perfect supercell, in the DFT code (190 atoms): 43 s on one H100.", "HSE06 relaxations and searches for lower states under strain of the perfect supercell, in the DFT code, 3 runs (190 atoms): 38 to 74 s each on one H200.", "HSE06 relaxations and searches for lower states under strain, in the DFT code, 3 runs (189 atoms): 148 to 176 s each on one H100.", "DD-r²SCAN relaxation and search for lower states of the perfect supercell, in the DFT code (190 atoms): 36 s on one H200.", "DD-r²SCAN relaxation and search for lower states, in the DFT code, 3 runs (189 atoms): 39 to 46 s each on one H100.", "r²SCAN relaxation and search for lower states of the perfect supercell, in the DFT code (190 atoms): 118 s on 8 vCPUs (AMD EPYC).", "r²SCAN relaxation and search for lower states, in the DFT code, 3 runs (189 atoms): 175 to 415 s each on 8 vCPUs (Intel Xeon)."]}